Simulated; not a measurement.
{"film": "amorphous In–Zn oxide (In:Zn = 5:1)", "defect": "an added N₂ molecule", "series": "N₂ molecules in amorphous In–Zn oxide (In:Zn = 5:1), from site to site", "method": "Plane-wave PAW DFT in our DFT code, at the one k-point (¼, ¼, ¼) and at the film's own fixed lattice. r²SCAN found the structures, with the middle of a smooth cutoff at 330 eV in the searches and then at 540 eV. HSE06, DD-PBE0 and HISS are single points at those structures, at 510 eV. DD-PBE0 has 1/ε∞ = 0.244 of exact exchange, by the film's calculated ε∞, and HISS is a double range-separated hybrid. An even number of electrons was relaxed without spin, and then tested for a lower magnetic state in r²SCAN, but not in the hybrids. \"HSE06, relaxed\" is no single point, but has each structure converged again in HSE06. At each charge DFT relaxed starting structures about the site. Where a first round of those gave a form of the wanted sort, with an even number of electrons, a learned potential proposed more. The lowest form of that sort was taken, which needn't be the lowest in the cell. Where hops were searched, it then settled, step by step, into any lower minimum that it reaches with its charge kept, either over less than 0.2 eV or, if that minimum is no hop away, by a way no higher than its lowest hop. The film wasn't annealed about it. Only whole, neutral N₂ was searched. The first starts lay within about 3.5 Å of the chosen O, and were followed wherever they relaxed to. No dispersion correction was added, which would lower a molecule's energy in the film. Its turning and rattling are treated as harmonic vibrations, which is crude in a wide void. A hop moves the defect by over 1.5 Å, or changes which anions are bonded to each other. It keeps its charge all the way, and in r²SCAN has a barrier back of at least 0.15 eV. Ways on which the charge leaves for a band weren't aimed at, and don't count. A hop may only cross the void that it's in, and leaving that can take several times as much, so the lowest doesn't show how mobile it is. It starts beside its cell's widest void, so the barriers to leaving that are probably higher than those between narrower places. A hop's barrier is r²SCAN's highest saddle over the start, with no zero-point energy or correction for images. Where it has several, those within 0.1 eV of that one were tested too, and some lower ones, as where its prefactor is large. Its rate adds the waiting time over any of them that lengthens the wait by a quarter or more in some method. An untested one may still be the slowest. A rate is along that one way, and counts no time in any minimum but the start. A hop's end may fall further. A single hop may be undone, so these aren't the activation energies of diffusion. Climbing-image nudged elastic bands (NEBs) ran towards the likeliest neighbouring minima. A saddle was sought at each hump, and any that converged was relaxed down both sides, until saddles, or NEBs with no hump, joined the two ends, or a few rounds had run. The lowest hops found are given, with each sort of end in turn. Rates are from harmonic transition-state theory with quantum modes and no thermal expansion, times Skodje and Truhlar's tunnelling factor for a parabolic barrier. A prefactor is one saddle's rate divided by exp(−barrier/kT), so it includes the zero-point energy, which the barrier leaves out. Every method's rate has r²SCAN's prefactor, in which any other mode within 15 cm⁻¹ of zero counts as 15. The modes are the whole cell's, at the lower cutoff. Structures and charges are r²SCAN's. A way that was still unjoined after a few rounds of NEBs was dropped, unless those put it under every joined hop, in which case more were run. In, Ga and Zn count as bonded to O, F or N within 2.65, 2.35 and 2.5 Å, and to Cl within 0.35 more. Two anions are bonded within 2.1 Å, or 2.3 with Cl. A metal's count of O leaves out an added O₂. Its bond to O is broken or made if it passes that length by 0.15 Å on both sides.", "film's_making": "The film is modelled by 7 cubic, periodic and stoichiometric cells of 174 atoms, with no surface and no hydrogen of their own. A learned potential cooled each from a melt, at 30 K/ps from 1,900 to 700 K, at no pressure. Most compositions were cooled more slowly, but those like this one then tend to crystallise. 1 more of this film's cells was dropped for beginning to crystallise. r²SCAN relaxed the cells to zero pressure, though a cube keeps a shear stress of about 1 GPa, and aged them: it put a vacancy (neutral, and +2) or a proton at each O, or a hydride beside each metal atom, relaxed, undid that and relaxed again, and kept any form that was over 0.04 eV lower with no O–O or metal–metal bond. A wider search can still find lower ones. A sputtered or ALD film isn't made so, and its structure may differ.", "known_errors": "At 14 sites of seven such defects in two compositions, r²SCAN's search was repeated with about twice the starts and paths. Two, of F and Cl in an O's place, found lower starts and hadn't ended. Of the others' 14 lowest barriers, eight stayed within 0.05 eV, and six fell, by 3 to 23%, so a lower hop is often missed. Converged again in cells four times as large, in r²SCAN at the lower cutoff, 13 barriers moved by 0.06 eV (root mean square; 4% of their mean), and one of them by about 20%. Another, which moves 26 atoms, didn't converge there. At the same structures, 94 r²SCAN barriers, none of them O₂'s, differed in VASP by 0.05 eV (root mean square; 4% of their mean), and the oxide ion's by 9%. Against the RPA at the same structures, 131 barriers of F, Cl, N₂ and the oxide ion differed by 8% in r²SCAN, 4% in HSE06, 5% in DD-PBE0 and 14% in HISS (root mean squares, over their mean of 1.3 eV). These defects' prefactors weren't tested, and nor was the harmonic approximation.", "lab_check": "We know of no measured barrier or rate that is surely this defect's, so these values are unchecked.", "cell": {"atoms": "In60 Zn12 O102", "side_Å": 13.24, "film's_density_g/cm³": 6.63}, "site": "cell 5, site 156, an O that was chosen beside its cell's widest void", "charges": [{"charge": "0", "start": {"it_is": "an N₂ molecule", "bonds": ["N–N at 1.097 Å"], "its_anions": [{"atom": "N", "its_metals_(and_how_many_O_each_has)": "none", "Bader_charge_e": -0.05}, {"atom": "N", "its_metals_(and_how_many_O_each_has)": "none", "Bader_charge_e": -0.08}]}, "search": "12 relaxations at neighbouring places, 17 NEBs and 14 saddles, some of which may be the same", "hops": [{"hop": "N₂ moves to another place", "its_move_Å": 4.16, "saddles_on_the_way": 2, "film's_change": {"furthest_move": "N by 4.32 Å", "move_over_0.5_Å": "2 N, 10 O, 4 In and 1 Zn", "bonds_broken": "8 In–O and 1 Zn–O", "bonds_made": "7 In–O"}, "saddle": {"its_unstable_mode_moves_most": "N", "bonds": ["N–N at 1.100 Å"], "its_anions": [{"atom": "N", "its_metals_(and_how_many_O_each_has)": "In at 2.56 Å (4 O)", "Bader_charge_e": -0.1}, {"atom": "N", "its_metals_(and_how_many_O_each_has)": "In at 2.60 Å (5 O)", "Bader_charge_e": 0.01}], "atoms_within_3.5_Å_of_the_moving_N_xyz": "N 0.00 0.00 0.00; N 0.86 0.06 -0.68; O -1.43 -0.75 -1.75; In -1.20 1.31 -1.89; O 0.71 -2.12 1.34; O 2.14 1.22 1.09; In 2.28 -0.93 1.21; O 0.00 2.84 -1.34; In -2.59 -1.92 -0.49; O 0.96 -1.47 -2.90", "imaginary_wavenumber_cm⁻¹": 91}, "end": {"it_is": "an N₂ molecule", "bonds": ["N–N at 1.103 Å"], "its_anions": [{"atom": "N", "its_metals_(and_how_many_O_each_has)": "none", "Bader_charge_e": 0.01}, {"atom": "N", "its_metals_(and_how_many_O_each_has)": "In at 2.46 Å (5 O)", "Bader_charge_e": -0.17}]}, "end_over_the_start_eV": {"r²SCAN": 1.07, "HSE06": 0.89, "DD-PBE0": 0.91, "HISS": 0.61, "HSE06, relaxed": 0.99}, "barrier_eV": {"r²SCAN": 1.63, "HSE06": 1.41, "DD-PBE0": 1.43, "HISS": 1.16, "HSE06, relaxed": 1.51}, "barrier's_range_across_methods": {"eV": 0.47, "percent_of_their_mean": 33}, "zero-point_change_eV": 0.11, "rates": {"100 °C": {"prefactor_THz": 0.0095, "log10_of_the_rate_per_second": {"r²SCAN": -12.0, "HSE06": -9.1, "DD-PBE0": -9.4, "HISS": -5.7, "HSE06, relaxed": -10.4}, "range_in_decades": 6.3}, "250 °C": {"prefactor_THz": 0.015, "log10_of_the_rate_per_second": {"r²SCAN": -5.5, "HSE06": -3.4, "DD-PBE0": -3.6, "HISS": -1.0, "HSE06, relaxed": -4.4}, "range_in_decades": 4.5}, "400 °C": {"prefactor_THz": 0.018, "log10_of_the_rate_per_second": {"r²SCAN": -2.0, "HSE06": -0.3, "DD-PBE0": -0.5, "HISS": 1.5, "HSE06, relaxed": -1.0}, "range_in_decades": 3.5}}, "notes": ["Much of the cell rearranges on the way, so its barrier and prefactor may depend strongly on the cell's size."]}], "barriers_of_the_other_hops_that_were_found,_in_r²SCAN_at_the_lower_cutoff_eV": [2.08, 2.32]}], "note_on_the_runs": "A run of rough relaxations has up to four, with the time of all and the steps of the longest.", "run_times": ["rough r²SCAN relaxations of a search, in our DFT code, 3 runs (176 atoms): 690 to 1,441 s each on 4 vCPUs (AMD EPYC, Intel Xeon).", "rough r²SCAN bands, with their saddles and descents, in our DFT code, 17 runs (176 atoms): 253 to 8,186 s each on 4 vCPUs (AMD EPYC, Intel Xeon).", "r²SCAN saddle search and single point, in our DFT code (176 atoms): 381 s on 8 vCPUs (Intel Xeon).", "single points in HSE06, DD-PBE0, HISS, with the search for lower states, in our DFT code, 2 runs (176 atoms): 40 s each on one H100.", "HSE06 saddle search and single point, in our DFT code (176 atoms): 33 s on one H100.", "r²SCAN relaxation and single point, in our DFT code (176 atoms): 407 s on 8 vCPUs (Intel Xeon).", "HSE06 relaxation and single point, in our DFT code (176 atoms): 24 s on one H100.", "the whole cell's rough r²SCAN force constants, by finite differences, in our DFT code, 2 runs (176 atoms): 237 to 245 s each on one H100."]}